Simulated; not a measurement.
{"property": "local vibrational modes of a defect", "host": "4H-SiC", "formula": "SiC", "defect": "vanadium (V, which isn't a vacancy) on a site of Si paired with an interstitial C", "symbol": "V_Si–C_i", "charge": "0", "space_group_of_the_host": "P6_3mc", "series": ["Local modes of an interstitial C paired with another defect, in 4H-SiC", "Local modes of V_Si–C_i in 4H-SiC, by charge", "Local modes of V_Si–C_i(0) across hosts"], "method": "Every value is calculated by DFT, and not measured, in the plane-wave PAW program VASP 6.6.1, and is in the meta-GGA r²SCAN unless it's under another method's name. The cell has 96 sites, on the lattice of r²SCAN in our DFT code, with one mean-value k-point, a cutoff of 500 eV and the PAW files C_GW_new, Si and V_sv_GW. Each run began with a rough one in PBEsol. The form and spin that it starts from were the lowest at this charge in HSE06, in a search of many sites, shapes and spins in our DFT code, on an earlier build, in which this charge is stable for some Fermi levels. That leaves out states whose carrier spreads into the host's bands. Such a search misses a lower form in about 4% of cases. r²SCAN relaxed that start, and moved the light atom (C#1) by ±0.02 Å along three axes. The other force constants began as the perfect supercell's in r²SCAN, with guessed springs for new bonds. Those that a local mode needs were then calculated, by further moves along it, until at least 95% of it lay along calculated moves. That analysis is by our own code. To compare methods, the screened hybrid HSE06 and the GGAs PBEsol and RPBE were each set to relax the defect in that cell, and to move it there along the highest of those modes, up to three (only the highest of a degenerate set), allowing for a small change in their shape. All keep that one lattice. Each method's own would change its values. There is no dispersion term, spin–orbit coupling, temperature or zero-point expansion of the lattice.", "lab_check": "For modes of heavier atoms, r²SCAN passed a check against 45 measured lines in semiconductors, with none in an oxide. It found no mode for one. Its harmonic values of the rest were 2.0% off on average and 9% at worst, and its changes between defects in one host were 8% off, with the right sign in 269 of the 270 that were over 3%. HSE06 was about 2% off, and PBEsol and RPBE 3 to 4% too low. Over both H and heavier atoms, 45 isotope shifts were 4.6% off. Most of the measured lines were read in abstracts, reviews and tables, and no mode in a gap of the host's bands was among them.", "known_error": "In 95 defects in oxides, nitrides and other crystals with wide gaps, a cell of about twice this size changed local modes by 0.5% on average and 2.6% at most, but for one that relaxed otherwise. A 2×2×2 k-mesh changed those of about 120 defects by 0.2% on average and 3% at most. Harder PAW files at 950 eV changed 115 defects' modes by 0.5% on average and 7% at most. Moving every atom changed three defects' by at most 0.2%. A mode near a band's edge can count as local in one cell and not in another, and one can be missed if it's weakly localised, above all in a gap, or if it lies mostly on a displaced neighbour. Under 1,000 cm⁻¹ HSE06's values, which come from its forces, are now and then rough. ", "definitions": "A local mode here lies outside the perfect crystal's phonon bands (over 1% above their top, or in a gap and 2.5% clear of them), and has at least 30% of its kinetic energy on the light atoms and their neighbours. The defect's other atoms may have modes of their own, which are given apart, and only where they were calculated and lie over 2% above the bands. The point group is that of the atoms within about 3 Å of the defect, to 0.05 Å. Modes that it makes degenerate are given as one, at their mean, since the cell's shape and its k-points can split them, and can lower the point group too. Wavenumbers are harmonic unless they're called anharmonic, and are for each element's commonest isotope. Whether a mode shows in infrared absorption or Raman scattering isn't calculated. A light atom's force constants and own wavenumbers are with every other atom held, along its three principal axes, and aren't lines of a spectrum. Its quartiles are those of the wavenumbers among which its kinetic energy along that axis is shared once all atoms move. Inside the host's bands these are rough, since they rest mostly on the perfect crystal's force constants, and are no sharp lines. A small v is a vacancy.", "structure_in_r²SCAN": {"shape": "One V lies on a 4-fold site of Si, with 5 C at 1.86 to 2.04 Å. One C lies 0.87 Å from a 4-fold site of C, with 1 C at 1.35 Å, 1 Si at 1.74 Å and 1 V at 1.86 Å. Those two atoms are 1.86 Å apart. Of the host's other atoms, these have drawn apart: Si–C from 1.89 to 2.81 Å.", "point_group": "Cs", "atoms_Å": {"C#1": "0.000 0.000 0.000", "C#2": "-1.145 -0.669 0.265", "Si#3": "1.190 0.685 1.062", "V#4": "-0.652 -0.381 -1.699", "Si#5": "-0.766 -2.302 1.014", "Si#6": "-2.370 0.480 1.011"}, "largest_force_left_eV/Å": 0.007}, "electrons_in_r²SCAN": {"net_spin_μB": 1, "moments_in_the_atoms'_spheres_μB": {"C#1": 0.12, "V#4": 0.52}, "least_gap_within_one_spin_at_the_k_point_eV": 1.56, "energies_of_other_net_spins_above_it_unrelaxed_eV": {"3 μB": 1.78}}, "top_of_the_host's_phonon_bands_in_r²SCAN": "956 cm⁻¹, from the force constants of a perfect cell of 160 sites. Those lack the long-range field of the longest longitudinal optical waves, which may lie higher, or in a gap. Without that field a gap among the optical bands can also close, and a mode in it then isn't listed.", "local_modes": [{"r²SCAN_wavenumber_cm⁻¹": 1520, "degeneracy": 1, "lies": "59% above the host's phonon bands", "motion": "It mainly stretches C#2–C#1.", "shares_of_its_kinetic_energy": {"C#1": 0.58, "C#2": 0.4}, "moves_for_a_longest_of_1": {"C#1": "0.85 0.50 0.14", "C#2": "-0.69 -0.41 0.20", "Si#3": "-0.06 -0.04 -0.08"}, "changes_of_bonds_with_those_moves": {"C#1–C#2": 1.77, "C#1–Si#3": -0.98, "C#1–V#4": 0.57}, "direction_of_C#1's_move": "82° from the c axis", "isotopes_in_r²SCAN": [{"change": "¹³C in place of ¹²C at C#1", "wavenumber_cm⁻¹": 1486, "shift_cm⁻¹": -34.0}, {"change": "¹³C in place of ¹²C at C#2", "wavenumber_cm⁻¹": 1497, "shift_cm⁻¹": -23.0}], "by_method_cm⁻¹": {"r²SCAN": 1520, "HSE06": 1562, "PBEsol": 1478, "RPBE": 1480}, "methods'_range_as_%_of_their_mean": 5.6}, {"r²SCAN_wavenumber_cm⁻¹": 1012, "degeneracy": 1, "lies": "6% above the host's phonon bands, but so near them that the longest longitudinal optical waves, which the cell lacks, may reach it", "motion": "C#1 moves to and fro between Si#3 and V#4, lengthening one distance as it shortens the other: an asymmetric stretch.", "shares_of_its_kinetic_energy": {"C#1": 0.52, "C#2": 0.23, "Si#3": 0.15, "V#4": 0.02}, "moves_for_a_longest_of_1": {"C#1": "-0.29 -0.17 -0.94", "C#2": "-0.55 -0.31 0.24", "Si#3": "0.23 0.13 0.23", "V#4": "0.06 0.03 0.08"}, "changes_of_bonds_with_those_moves": {"C#1–C#2": 0.52, "C#1–Si#3": 1.19, "C#1–V#4": -1.1}, "direction_of_C#1's_move": "20° from the c axis", "isotopes_in_r²SCAN": [{"change": "¹³C in place of ¹²C at C#1", "wavenumber_cm⁻¹": 992, "shift_cm⁻¹": -20.4}], "by_method_cm⁻¹": {"r²SCAN": 1012, "HSE06": 991, "PBEsol": 991, "RPBE": 993}, "methods'_range_as_%_of_their_mean": 2.1}, {"r²SCAN_wavenumber_cm⁻¹": 665, "degeneracy": 1, "lies": "in the gap between the host's phonon bands, from 627 to 740 cm⁻¹", "motion": "It's mostly a motion of other atoms, with under a tenth of its kinetic energy on C#1.", "shares_of_its_kinetic_energy": {"C#2": 0.47, "Si#5": 0.11, "Si#6": 0.11, "C#1": 0.08, "V#4": 0.06}, "moves_for_a_longest_of_1": {"C#1": "-0.25 -0.15 0.30", "C#2": "-0.02 -0.02 1.00", "V#4": "-0.02 -0.01 -0.17", "Si#5": "-0.02 0.26 -0.18", "Si#6": "0.21 -0.15 -0.18"}, "changes_of_bonds_with_those_moves": {"C#1–C#2": -0.13, "C#1–V#4": 0.32}, "isotopes_in_r²SCAN": [{"change": "¹³C in place of ¹²C at C#1", "wavenumber_cm⁻¹": 663, "shift_cm⁻¹": -2.1}, {"change": "¹³C in place of ¹²C at C#2", "wavenumber_cm⁻¹": 653, "shift_cm⁻¹": -11.7}], "by_method_cm⁻¹": {"r²SCAN": 665, "HSE06": 673, "PBEsol": 654, "RPBE": 654}, "methods'_range_as_%_of_their_mean": 2.9}], "light_atoms_in_r²SCAN": [{"atom": "C#1", "neighbours_Å": {"C#2": 1.352, "Si#3": 1.736, "V#4": 1.859}, "principal_axes": [{"axis": "-0.82 -0.48 -0.32", "force_constant_eV/Å²": 68.2, "own_wavenumber_cm⁻¹": 1243, "quartiles_cm⁻¹": [1010, 1520, 1520]}, {"axis": "-0.27 -0.17 0.95", "force_constant_eV/Å²": 23.8, "own_wavenumber_cm⁻¹": 734, "quartiles_cm⁻¹": [350, 580, 1010]}, {"axis": "-0.51 0.86 0.00", "force_constant_eV/Å²": 8.34, "own_wavenumber_cm⁻¹": 435, "quartiles_cm⁻¹": [390, 450, 450]}]}], "bonds_by_method_Å": {"C#1–C#2": {"r²SCAN": 1.352, "HSE06": 1.342, "PBEsol": 1.364, "RPBE": 1.365}}, "host_crystal": {"primitive_cell_Å": ["3.0779 0.0000 0.0000", "-1.5390 2.6655 0.0000", "0.0000 0.0000 10.0772"], "supercell_matrices": {"96 sites": [[4, 2, 0], [-2, 2, 0], [1, 2, 1]]}}, "run_times": ["r²SCAN relaxation, force constants and local modes, in VASP, in the small cell (97 atoms): 3,532 s on 16 vCPUs (Intel Xeon).", "HSE06 relaxation and displacements, in VASP, in the small cell (97 atoms): 10,109 s on 32 vCPUs (AMD EPYC).", "PBEsol relaxation and displacements, in VASP, in the small cell (97 atoms): 951 s on 16 vCPUs (AMD EPYC).", "RPBE relaxation and displacements, in VASP, in the small cell (97 atoms): 863 s on 16 vCPUs (Intel Xeon).", "r²SCAN single point at another spin, in VASP, in the small cell (97 atoms): 135 s on 16 vCPUs (AMD EPYC)."]}